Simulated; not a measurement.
{"formula": "V2WTe6", "space_group": "C2/m", "property": "Bader charges", "method": {"name": "r²SCAN+rVV10, with Bader's analysis of the density", "program": "our DFT code", "known_error": "In our tests on over 100 crystals, our DFT code's and VASP's mean charges of an element differed by 0.01 e in the median, and by about 0.3 e at most, in perchlorates, where our DFT code's match a calculation with all the electrons."}, "notes": ["Sites are numbered by element in the order of the structure's list, and are given only where an element's atoms differ by 0.05 e or more.", "A Bader charge is not an oxidation state: in a salt it's usually smaller, and in an alloy it also counts how the atoms share the space.", "Our own script averages the atoms' charges, and gives any maximum of the density on a bond between two like atoms of a non-metal or metalloid to those atoms.", "Electrons between the atoms, as in an electride, count as an atom's unless the density has a maximum there.", "The values leave out spin–orbit coupling.", "The remaining notes are on the crystal's structure and ground state.", "r²SCAN+rVV10 can give a metal moments that are too large, or that the real one lacks, and can choose the wrong order."], "caution": "The crystal's structure or ground state is in some doubt; see the notes after the results.", "structure": {"cell": {"a": 17.418, "b": 3.586, "c": 8.135, "beta": 112.78}, "sites": [["V", "4i", 0.3459, 0, 0.6939], ["W", "2a", 0, 0, 0], ["Te", "4i", 0.1681, 0, 0.0767], ["Te", "4i", 0.1719, 0, 0.5712], ["Te", "4i", 0.4956, 0, 0.2522]], "relaxed_in": "r²SCAN+rVV10", "starting_structure": "a guess, made by putting other elements into a known structure and scaling its cell"}, "values": {"mean_charges_e": {"V": 1.13, "W": 0.73, "Te": -0.5}, "charges_of_unlike_sites_e": {"Te1": -0.49, "Te2": -0.58, "Te3": -0.42}, "mean_basin_volumes_Å3": {"V": 11.1, "W": 17.1, "Te": 32.5}}, "ground_state": {"method": "r²SCAN+rVV10", "program": "our DFT code", "energy_above_hull_meV_per_atom": 131, "magnetic_order": "antiferromagnetic"}, "notes_on_the_results": {"notes": ["The remaining notes are on the crystal's structure and ground state.", "The ground state's bands, in r²SCAN+rVV10, touch or overlap only slightly, and that functional can close a real gap."]}, "run_times": {"this_property": ["Our DFT code, r²SCAN+rVV10 single point with Bader charges (9 atoms, 405 k-points, spin-polarised): 1.9 min on 16 vCPUs (AMD EPYC)."]}}